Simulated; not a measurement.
{"series": "Local modes of W_Hf–H_i in Hf₀.₅Zr₀.₅O₂ in hafnia's polar orthorhombic form, with Hf and Zr in alternate (001) planes, by charge", "what_changes": "the charge", "about": "These values are gathered from the members' own records, and the series may have further members that aren't given here. A pair of members is compared in the methods that have both. The methods disagree on it if two put it in opposite orders, each by more than any stated margin, and it's otherwise too close to tell if one is within that margin. Signs are counted likewise. A percentage is null where the mean size is within the margin. Agreement between methods doesn't show that they're right.", "quantities": [{"quantity": "the harmonic wavenumber of the highest local vibrational mode of the defect's light atoms and their neighbours, in cm⁻¹", "methods_and_checks": ["Plane-wave PAW DFT in VASP, by finite displacements, in cells of 64 to 224 sites. Each method relaxes the defect itself, on one fixed lattice. A mode counts as local only outside the host's phonon bands, so a defect with none may still vibrate faster than one whose mode lies in a gap between them. Another method's value is for the mode that is highest in r²SCAN, though it may not be that method's own highest. It's r²SCAN's value times their ratio, which may be from a smaller cell or fewer k-points. A small v is a vacancy. For modes of H, r²SCAN passed a check against 43 measured lines, mostly stretches, in Si, Ge, III–V and II–VI compounds and oxides. Taking the anharmonic fundamental where one is given, it was 3.3% off on average and 12% at worst, and its changes between defects in one host were 15% off, with the right sign in all 61 that were over 3%. Ten of those stretches have only a harmonic value, which was 5% too high on average. With the same anharmonic shifts, HSE06 was about 4% off (mostly too high), PBEsol 6% (mostly too low) and RPBE 3%."], "members": [{"member": "-2", "note": "In r²SCAN it lies 152% above the host's phonon bands. The light atom with the largest share is H (99%), which is nearest to W at 1.71 Å and O at 2.10 Å.", "r²SCAN": 1979.0, "HSE06": 1956.0, "PBEsol": 1912.0, "RPBE": 1961.0}, {"member": "-1", "note": "In r²SCAN it lies 144% above the host's phonon bands. The light atom with the largest share is H (99%), which is nearest to W at 1.71 Å and O at 2.01 Å.", "r²SCAN": 1910.0, "HSE06": 1907.0, "PBEsol": 1842.0, "RPBE": 1867.0}, {"member": "0", "note": "In r²SCAN it lies 167% above the host's phonon bands. The light atom with the largest share is H (99%), which is nearest to W at 1.66 Å and O at 2.02 Å.", "r²SCAN": 2092.0, "HSE06": 2117.0, "PBEsol": 1941.0, "RPBE": 2011.0}, {"member": "+1", "note": "In r²SCAN it lies 354% above the host's phonon bands. The light atom with the largest share is H (94%), which is nearest to O at 0.97 Å and W at 2.41 Å.", "r²SCAN": 3562.0, "HSE06": 3641.0, "PBEsol": 3357.0, "RPBE": 3467.0}], "agreement": {"margin": 10.0, "all methods": {"on_each_member's_sign": {"agree": 4, "disagree": 0}, "on_each_pair's_order": {"agree": 6, "disagree": 0}}, "HSE06 against r²SCAN": {"on_each_member's_sign": {"agree": 4, "disagree": 0}, "on_each_pair's_order": {"agree": 6, "disagree": 0}, "mean_difference": 19.5, "mean_absolute_difference_as_percent_of_the_mean_size": 1.4, "mean_absolute_difference_in_changes_between_members_as_percent_of_their_mean_size": 6.6}, "PBEsol against r²SCAN": {"on_each_member's_sign": {"agree": 4, "disagree": 0}, "on_each_pair's_order": {"agree": 6, "disagree": 0}, "mean_difference": -123.0, "mean_absolute_difference_as_percent_of_the_mean_size": 5.1, "mean_absolute_difference_in_changes_between_members_as_percent_of_their_mean_size": 9.8}, "RPBE against r²SCAN": {"on_each_member's_sign": {"agree": 4, "disagree": 0}, "on_each_pair's_order": {"agree": 6, "disagree": 0}, "mean_difference": -59.2, "mean_absolute_difference_as_percent_of_the_mean_size": 2.5, "mean_absolute_difference_in_changes_between_members_as_percent_of_their_mean_size": 5.3}}}]}